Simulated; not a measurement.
{"series": "The size of Zr on a site of Al in crystals with a gap, at the charge 0", "what_changes": "the host", "about": "These values are gathered from the members' own records, and the series may have further members that aren't given here. A pair of members is compared in the methods that have both. The methods disagree on it if two put it in opposite orders, each by more than any stated margin, and it's otherwise too close to tell if one is within that margin. Signs are counted likewise. A percentage is null where the mean size is within the margin. Agreement between methods doesn't show that they're right.", "quantities": [{"quantity": "the relaxation volume, in Å³", "methods_and_checks": ["Plane-wave PAW DFT, from supercells' stresses, with each method on its own lattice. Against measurements, and as a share of their mean size, HSE06 missed the volumes of 12 dopants in Si, Ge, GaAs and diamond by 20% on average, the pressure shifts of 16 levels in Si, Ge, GaAs and InP by 19%, and the traceless dipoles of 6 defects in Si and diamond by 26%, with every clear sign right. Most of those levels' shifts are largely the band's own. No other host was checked, and so no oxide or nitride."], "members": [{"member": "wurtzite AlN", "HSE06": 9.5, "DD-r²SCAN": 9.7, "r²SCAN": 9.7}, {"member": "α-Al2O3", "HSE06": 12.0, "DD-r²SCAN": 12.0, "r²SCAN": 12.1}], "agreement": {"margin": 0.7, "all methods": {"on_each_member's_sign": {"agree": 2, "disagree": 0}, "on_each_pair's_order": {"agree": 1, "disagree": 0}}, "DD-r²SCAN against HSE06": {"on_each_member's_sign": {"agree": 2, "disagree": 0}, "on_each_pair's_order": {"agree": 1, "disagree": 0}, "mean_difference": 0.1, "mean_absolute_difference_as_percent_of_the_mean_size": 0.9, "mean_absolute_difference_in_changes_between_members_as_percent_of_their_mean_size": 8.0}, "r²SCAN against HSE06": {"on_each_member's_sign": {"agree": 2, "disagree": 0}, "on_each_pair's_order": {"agree": 1, "disagree": 0}, "mean_difference": 0.15, "mean_absolute_difference_as_percent_of_the_mean_size": 1.4, "mean_absolute_difference_in_changes_between_members_as_percent_of_their_mean_size": 4.0}}}]}